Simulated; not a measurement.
{"property": "segregation of a dopant, solute or vacancy to a planar fault", "host": "ZnTe", "host_structure": "zinc-blende", "fault": "intrinsic stacking fault on (1 1 1)", "guest": "I on a site of Te, at a charge of +1", "series": ["Guests on sites of Te at the intrinsic stacking fault on (1 1 1) in zinc-blende ZnTe"], "definition": "A segregation energy is that of the cell with the guest at a site, less that with it at the reference, 13.7 Å from the fault's middle. A negative one means that the fault binds the guest. The cell has a uniform background of opposite charge, and no free carriers. The record is for this charge alone, which needn't be the stable one. The fault is polar: in r²SCAN an electron's potential energy steps by −0.018 eV across it, as the height rises towards the cation face. So a positive guest lies 0.018 eV higher anywhere above the fault, until free carriers screen the step. Its energies are shifted to count from the crystal on the other side, with the repeated cell's own field taken out. Every method takes r²SCAN's step, so they agree more than they otherwise would.", "method": "r²SCAN, with plane waves and PAW, in a fixed periodic cell of 192 sites, in which the faults lie 28 Å apart and the guest 15.0 Å from its images. The learned potential PET-MAD, which knows no charge, relaxed 20 starts, with the guest or its neighbours pushed off each site. r²SCAN relaxed every atom, from each ideal site, shaken and without symmetry. The plane waves faded out smoothly about a cutoff of 390 eV, with Gaussian smearing of 0.01 eV, and energies are taken to zero width. The k-mesh was 2×2×1, shifted off Γ. The DFT code's search for lower electronic states ran on each final structure, and included magnetic ones. HSE06 and PBEsol repeated the main sites as single points on r²SCAN's structures, at 300 and 300 eV. The structures were scaled by 0.992 for PBEsol, which brings the pure host to that functional's own volume. There is no spin–orbit coupling, and no vibration or temperature. Neighbours are listed out to 3.23 Å, or to 1.22 times the nearest one's distance if that is more.", "known_errors": "No segregation energy has been checked against a measurement. Wider or longer cells moved ten guests' energies by 0.003 eV (3%) on average, and at most by 0.019. A search with about three times the starts, and harder shakes, changed one of 32 cases drawn at random by over 0.01 eV: an interstitial H, by 0.08. None of those guests had a lone pair.", "segregation_energy_on_the_site_nearest_the_fault's_middle_eV": {"r2SCAN": -0.016, "HSE06": -0.01, "PBEsol": -0.014}, "agreement": "A method is within 0.01 of zero, so the sign is unsure. They span 0.006, or 45% of their mean size.", "sites": [{"height_ang": -0.45, "segregation_energy_eV": {"r2SCAN": -0.016, "HSE06": -0.01, "PBEsol": -0.014}, "r2SCAN": {"without_the_guest": {"stacking": "hexagonal", "neighbours_ang": "3 Zn at 2.651, 1 Zn at 2.656", "bader_charge_e": -0.61}, "neighbours_ang": "3 Zn at 2.892, 1 Zn at 2.905", "move_off_the_site_ang": 0.0, "bader_charge_e": -0.48, "gap_on_a_mesh_that_misses_the_band_edges_eV": 2.36}}, {"height_ang": 3.1, "segregation_energy_eV": {"r2SCAN": -0.001, "HSE06": 0.001, "PBEsol": 0.001}, "r2SCAN": {"without_the_guest": {"stacking": "hexagonal", "neighbours_ang": "3 Zn at 2.649, 1 Zn at 2.655", "bader_charge_e": -0.61}, "neighbours_ang": "3 Zn at 2.890, 1 Zn at 2.899", "move_off_the_site_ang": 0.0, "bader_charge_e": -0.48, "gap_on_a_mesh_that_misses_the_band_edges_eV": 2.35}}, {"height_ang": -3.99, "segregation_energy_eV": {"r2SCAN": -0.004}, "r2SCAN": {"without_the_guest": {"stacking": "cubic", "neighbours_ang": "4 Zn at 2.648", "bader_charge_e": -0.61}, "neighbours_ang": "4 Zn at 2.890", "move_off_the_site_ang": 0.0, "bader_charge_e": -0.48, "gap_on_a_mesh_that_misses_the_band_edges_eV": 2.35}}, {"height_ang": -11.05, "segregation_energy_eV": {"r2SCAN": 0.0}, "r2SCAN": {"without_the_guest": {"stacking": "cubic", "neighbours_ang": "4 Zn at 2.648", "bader_charge_e": -0.61}, "neighbours_ang": "4 Zn at 2.889", "move_off_the_site_ang": 0.0, "bader_charge_e": -0.48, "gap_on_a_mesh_that_misses_the_band_edges_eV": 2.32}}, {"height_ang": 13.69, "role": "the reference", "stands_at_eV": 0.018, "r2SCAN": {"without_the_guest": {"stacking": "cubic", "neighbours_ang": "4 Zn at 2.648", "bader_charge_e": -0.61}, "neighbours_ang": "1 Zn at 2.884, 3 Zn at 2.891", "move_off_the_site_ang": 0.0, "bader_charge_e": -0.48, "gap_on_a_mesh_that_misses_the_band_edges_eV": 2.32}}], "clean_fault_r2SCAN": {"energy_mJ_per_m2": 22.3, "expansion_along_the_normal_ang": 0.034, "volume_for_each_site_ang3": 28.61}, "perfect_crystal_r2SCAN": {"space_group": "F-43m (216)", "unstrained_cell_to_which_the_indices_refer": {"a_ang": 6.114, "b_ang": 6.114, "c_ang": 6.114, "alpha": 90.0, "beta": 90.0, "gamma": 90.0}, "bulk_modulus_at_fixed_shape_and_sites_GPa": 50, "unstrained_gap_eV": 1.8}, "structures_r2SCAN": {"about": "The atoms are those nearest the guest, in Å from it, with z along the fault's normal.", "cell_ang": [[12.97, -7.488, 0.0], [0.0, 14.977, 0.0], [0.0, 0.0, 28.275]], "at_a_height_of_-0.45_ang": ["I 0.000 0.000 0.000", "Zn 2.359 1.362 0.971", "Zn 0.000 -2.724 0.971", "Zn -2.359 1.362 0.970", "Zn 0.001 0.000 -2.905", "Te 2.156 3.771 -0.013", "Te -2.188 -3.752 -0.013", "Te -4.343 -0.019 -0.013", "Te -2.155 3.771 -0.013", "Te 4.343 -0.019 -0.013", "Te 2.188 -3.752 -0.013", "Te 0.001 -2.525 -3.553", "Te -2.186 1.262 -3.553", "Te 2.187 1.262 -3.553", "Te -2.167 1.251 3.572", "Te 2.169 1.251 3.572", "Te 0.001 -2.504 3.572", "Zn 0.001 0.000 4.443"], "at_the_reference": ["I 0.000 0.000 0.000", "Zn 2.354 -1.359 0.965", "Zn 0.001 -0.001 -2.890", "Zn -2.359 -1.362 0.969", "Zn 0.001 2.724 0.968", "Te -4.342 0.016 -0.013", "Te 2.186 3.753 -0.013", "Te 4.343 0.016 -0.013", "Te -2.157 -3.769 -0.013", "Te 2.158 -3.769 -0.012", "Te -2.185 3.753 -0.013", "Te 0.000 2.491 3.560", "Te 2.158 -1.246 3.559", "Te -2.157 -1.246 3.561", "Te -2.185 1.261 -3.540", "Te 2.186 1.262 -3.540", "Te 0.000 -2.524 -3.540"]}, "run_times": ["r²SCAN relaxation of the perfect crystal, in the DFT code (2 atoms): 9 s on 8 vCPUs (AMD EPYC).", "r²SCAN relaxation of a fault, with single points of it and of the perfect crystal, in the DFT code, 2 runs (16 to 28 atoms): 59 to 115 s each on 16 vCPUs (AMD EPYC).", "a search of a guest's sites and forms on the learned potential PET-MAD (192 atoms): 54 s on 16 vCPUs (Intel Xeon).", "r²SCAN runs of the wide cell without a guest, in the DFT code, 2 runs (192 atoms): 39 to 347 s each on 16 vCPUs (AMD EPYC, Intel Xeon).", "r²SCAN relaxation and single point of a guest at one site, in the DFT code, 5 runs (192 atoms): 518 to 1,462 s each on 16 vCPUs (AMD EPYC, Intel Xeon).", "HSE06 single points on r²SCAN's structures, in the DFT code (192 atoms): 92 s on one H100.", "PBEsol search for the perfect crystal's volume, in the DFT code (2 atoms): 5 s on 8 vCPUs (AMD EPYC).", "PBEsol single points on r²SCAN's structures, in the DFT code, 3 runs (192 atoms): 153 to 176 s each on 16 vCPUs (AMD EPYC)."]}